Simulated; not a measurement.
{"property": "nucleation of a metal on a surface: a small cluster, flat against heaped", "metal": "Mg", "atoms": 4, "substrate": "α-cristobalite SiO₂(101) with 2.4 OSiMe₃ and 2.4 OH per nm²", "series": ["Mg clusters on α-cristobalite SiO₂(101) with 2.4 OSiMe₃ and 2.4 OH per nm², by the number of atoms", "Clusters of 4 atoms on α-cristobalite SiO₂(101) with 2.4 OSiMe₃ and 2.4 OH per nm², by the metal", "Clusters of 4 Mg atoms, by the substrate"], "slab": "The slab was cut from the bulk crystal, with two sheets of tetrahedra. Its lowest layers are held at the bulk's places, and their cut bonds are capped with H. Its top was annealed with the learned potential PET-MAD-S 1.6, and r²SCAN+rVV10 then chose among several forms. SiMe₃ took the place of H in half of the silanols. Its cell has 160 atoms. The groups are crowded, and this is one of several ways to place them.", "method": "Plane-wave PAW DFT, with a dipole correction, a 2×2 k-mesh and 0.03 eV of Gaussian smearing, from which the energies are extrapolated to none. r²SCAN+rVV10 (cutoff 570 eV) chose the structures. PBEsol (510 eV) and rev-vdW-DF2 (510 eV) relaxed those again wherever they give a value, with no wider search. All are on r²SCAN+rVV10's lattice. HSE06+D3(BJ) (510 eV) gives single points on r²SCAN+rVV10's structures. In the DFT code each final energy had a search for lower electronic states with collinear spins, which doesn't try every magnetic order. There is no spin–orbit, zero-point or thermal term, and no vibrations were calculated. The free atom is in each method's lowest state, which needn't be the real atom's.", "search": "The learned potentials PET-MAD-S v1.6.0 and PET-OMat-S v1.0.0 (with D3) and a third one relaxed 522 random, grown and altered starts, some of them as deep as the lone adatom, and any that split or came within 4.3 Å of its periodic image was dropped. r²SCAN+rVV10 at 450 eV on a 1×1 k-mesh shifted off Γ began to relax 32 of their low structures, and went on with 8, of which 4 had the full settings. A potential also chose some of the relaxations' steps, but every structure here ends on DFT's own forces (at most 0.06 eV/Å, or 0.08 in the other relaxed methods).", "definitions": "A cluster is heaped if an atom sits on top of others, or stands over 1.2 Å above one and clearly further from the slab, so an upright one counts. Any other is called flat, and can be tilted, puckered or even three-dimensional. Either may be a saddle. One under which a bond of the slab has parted counts apart, as reacted. Reactions, alloying and defects weren't searched for. But for their difference, the energies are of the lower of flat and heaped, and a positive binding is a gain.", "known_errors": "This method missed our own marks against measurements. In r²SCAN+rVV10, dimers' binding on metals had a median error of 47% (0.09 eV; always guessing the measured median gives 34%), too strong in 6 of 14, with the right sign in 10 of 11 changes over 0.1 eV. Lone atoms' binding, nearly all on metals, had a median error of 26% (0.53 eV; always guessing the measured median gives 15%), too strong in 21 of 26, with the right sign in 48 of 62 changes over 0.1 eV. Whether the flat cluster of six is the lower gave the observed wetting in 50 of 59 pairs, and wrongly said 'wets' in 9 and 'does not wet' in 0, while guessing that metals alone are wetted gets 50. No nitride, silica or passivated face was among these. A search of twice the effort from another seed, on 25 random pairs of this sort, ended over 0.1 eV lower for 8 of 129 structures and as much higher for 1 (by at most 1.2 eV, or 11% of that one's binding against free atoms). It found 6 forms that the first hadn't, and missed 3. With a denser mesh (and a metal one layer thicker) or a wider sheet, the binding per atom of 12 clusters of four against free atoms moved by at most 0.09 eV (2%). Heaped less flat moved by at most 0.11 eV (10% of its mean size), but for one case whose new search missed the lowest heap, by 2.0 eV.", "doubts": ["Some of these results are doubtful; see the notes after them."], "note": "Its flat form's atoms differ in height by 1.3 Å, so that form isn't a level layer.", "energies_eV": {"heaped less flat, for the whole cluster (positive if flat is lower)": {"r²SCAN+rVV10": -0.69, "rev-vdW-DF2": -0.45, "HSE06+D3(BJ)": -0.45}, "binding per atom, against lone adatoms": {"r²SCAN+rVV10": 0.35, "PBEsol": 0.38, "rev-vdW-DF2": 0.19, "HSE06+D3(BJ)": 0.04}, "binding of the last atom, against a lone adatom": {"r²SCAN+rVV10": 0.64, "PBEsol": 0.76, "rev-vdW-DF2": 0.38}, "energy per atom over the bulk metal": {"r²SCAN+rVV10": 1.3, "PBEsol": 1.23, "rev-vdW-DF2": 1.03}, "binding per atom, against free atoms": {"r²SCAN+rVV10": 0.51, "PBEsol": 0.49, "rev-vdW-DF2": 0.34, "HSE06+D3(BJ)": 0.49}, "binding against two clusters, of 2 and 2 atoms": {"r²SCAN+rVV10": 1.16, "PBEsol": 1.28, "rev-vdW-DF2": 0.65, "HSE06+D3(BJ)": 0.25}}, "agreement_on_the_sign": {"heaped less flat, for the whole cluster (positive if flat is lower)": "all 3 methods agree", "binding per atom, against lone adatoms": "too close to tell, as a value is within 0.04 eV of zero"}, "changes_of_form": ["In PBEsol the flat cluster became heaped."], "structures_in_r²SCAN+rVV10": {"surface_cell_ang": [[12.86, 0.0], [-2.05, 12.69]], "flat": {"shape": "three-dimensional", "raised_atoms": 0, "distances_between_neighbours_ang": [3.05, 3.28, 3.3, 3.31, 3.33], "each_atom's_nearest_in_the_slab_ang": ["H 3.18, H 3.27, H 3.32, H 3.53, H 3.54, H 3.62", "H 3.52", "H 3.30", "H 3.41"], "heights_over_the_clean_slab's_highest_atom_but_H_ang": [1.7, 3.01, 2.72, 3.01], "largest_move_of_a_slab_atom_but_H_ang": 0.29, "bader_charge_e": 0.16, "atoms'_Hirshfeld_moments_muB": [0.0, 0.0, 0.0, 0.0], "moment_of_the_cell_muB": 0.0, "highest_filled_and_lowest_empty_level_on_the_mesh_from_the_vacuum_eV": [-3.89, -2.57], "binding_within_the_cluster_lifted_off_and_frozen_eV": 1.01, "binding_of_that_frozen_cluster_to_the_slab_eV": 0.36, "distance_to_its_periodic_image_ang": 8.7, "atoms_from_its_middle_ang": ["Mg 0.94 0.86 -0.91", "Mg 2.01 -1.96 0.40", "Mg -1.18 -1.07 0.11", "Mg -1.77 2.17 0.40"], "nearest_slab_atoms_ang": ["H 0.61 -1.66 -2.81", "H 2.14 2.07 -3.71", "H -1.50 -0.62 -3.15", "H -1.75 1.10 -2.84", "H -2.38 -2.87 -2.63", "H 3.99 -0.06 -2.42", "H 2.94 3.22 -2.63"]}, "heaped": {"shape": "three-dimensional", "raised_atoms": 1, "distances_between_neighbours_ang": [3.04, 3.04, 3.05, 3.05, 3.05, 3.05], "each_atom's_nearest_in_the_slab_ang": ["H 4.04", "H 3.79", "H 3.25", "H 3.33"], "heights_over_the_clean_slab's_highest_atom_but_H_ang": [3.82, 3.21, 1.41, 1.4], "largest_move_of_a_slab_atom_but_H_ang": 0.22, "bader_charge_e": 0.14, "atoms'_Hirshfeld_moments_muB": [0.0, 0.0, 0.0, 0.0], "moment_of_the_cell_muB": 0.0, "highest_filled_and_lowest_empty_level_on_the_mesh_from_the_vacuum_eV": [-4.45, -2.44], "binding_within_the_cluster_lifted_off_and_frozen_eV": 1.77, "binding_of_that_frozen_cluster_to_the_slab_eV": 0.29, "distance_to_its_periodic_image_ang": 10.4, "atoms_from_its_middle_ang": ["Mg 0.68 1.08 1.36", "Mg -0.91 -1.45 0.75", "Mg 1.41 -0.61 -1.05", "Mg -1.18 0.99 -1.06"], "nearest_slab_atoms_ang": ["H 3.62 0.98 -2.81", "H -3.03 -1.32 -2.60", "H 1.68 2.39 -2.55", "H 1.69 -3.73 -2.31", "H -0.47 -2.15 -3.47", "H -0.92 3.71 -3.56"]}}, "states_in_HSE06+D3(BJ)": {"flat": {"moment_of_the_cell_muB": 0.0, "highest_filled_and_lowest_empty_level_on_the_mesh_from_the_vacuum_eV": [-4.04, -2.36]}, "heaped": {"moment_of_the_cell_muB": 0.0, "highest_filled_and_lowest_empty_level_on_the_mesh_from_the_vacuum_eV": [-4.61, -2.24]}, "clean slab": {"band_edges_from_the_vacuum_on_a_2x2_mesh_through_Gamma_eV": [-7.51, -0.78]}, "D3's_part_of_heaped_less_flat_which_can_jump_with_coordination_eV": 0.13}, "lone_adatom": {"binding_against_the_free_atom_eV": {"r²SCAN+rVV10": 0.16, "PBEsol": 0.11, "rev-vdW-DF2": 0.16, "HSE06+D3(BJ)": 0.45}, "in_r²SCAN+rVV10": {"each_atom's_nearest_in_the_slab_ang": ["H 2.95, H 3.11, H 3.23, O 3.32, H 3.38"], "heights_over_the_clean_slab's_highest_atom_but_H_ang": [-1.13], "largest_move_of_a_slab_atom_but_H_ang": 0.3, "bader_charge_e": 0.17, "atoms'_Hirshfeld_moments_muB": [0.0], "moment_of_the_cell_muB": 0.0, "highest_filled_and_lowest_empty_level_on_the_mesh_from_the_vacuum_eV": [-4.18, -1.13]}}, "free_atom's_unpaired_electrons": {"r²SCAN+rVV10": 0.0, "PBEsol": 0.0, "rev-vdW-DF2": 0.0, "HSE06+D3(BJ)": 0.0}, "bulk_metal_cohesive_energy_eV": {"r²SCAN+rVV10": 1.82, "PBEsol": 1.72, "rev-vdW-DF2": 1.37}, "clean_slab_in_r²SCAN+rVV10": {"band_edges_from_the_vacuum_on_a_2x2_mesh_through_Gamma_eV": [-6.86, -0.93]}, "other_runs": "Those of the lone adatom, the clean slab and the other references are in this pair's record of two atoms, and each smaller cluster's in its own.", "notes_on_the_results": {"doubts": ["The lone adatom lies 1.1 Å below the slab's highest atom but H, and so in the surface or a hollow of it.", "Under the heaped cluster of 3, a slab atom over 4.5 Å away moved by 1.0 Å, so its energy may include a change of the surface itself.", "An atom of the heaped cluster of 3 lies 1.6 Å below the slab's highest atom but H, and so in the surface or a hollow of it.", "In r²SCAN+rVV10 the lone adatom has sunk into the surface, while 4 of the 4 atoms of the cluster that the energies use lie over 1.5 Å higher. So its bindings against lone adatoms include the cost of bringing those up, and don't say how atoms bind when they meet on top of the surface.", "The lowest clusters of 2 and 3 lie at another depth than this size's, by over 1.5 Å. So a binding that counts from such a one includes a change of place, and can be large and of either sign."]}, "run_times": ["relaxations with a learned potential, and not DFT, 5 runs (164 atoms): 1 to 26 s each on one shared H100.", "search for a cluster's structures on the learned potential PET-MAD-S v1.6.0 (164 atoms): 1,415 s on 8 vCPUs (AMD EPYC).", "search for a cluster's structures on the learned potential PET-OMat-S v1.0.0 (164 atoms): 1,509 s on 8 vCPUs (AMD EPYC).", "r²SCAN+rVV10 points of a first look at a cluster, in the DFT code, 7 runs (164 atoms): 12 to 24 s each on one H100.", "r²SCAN+rVV10 points of a first look at a cluster (first steps chosen on PET-MAD-S v1.6.0, corrected to them), in the DFT code, 15 runs (164 atoms): 22 to 40 s each on one H100.", "r²SCAN+rVV10 points of a first look at a cluster (first steps chosen on PET-OMat-S v1.0.0, corrected to them), in the DFT code, 10 runs (164 atoms): 20 to 36 s each on one H100.", "r²SCAN+rVV10 points that relax a cluster (first steps chosen on PET-MAD-S v1.6.0, corrected to them), in the DFT code, 3 runs (164 atoms): 16 to 29 s each on one H100.", "r²SCAN+rVV10 points that relax a cluster, in the DFT code, 5 runs (164 atoms): 12 to 14 s each on one H100.", "r²SCAN+rVV10 points that relax a cluster, with the search for lower states (first steps chosen on PET-MAD-S v1.6.0, corrected to them), in the DFT code, 2 runs (164 atoms): 28 to 64 s each on one H100.", "r²SCAN+rVV10 points that relax a cluster, with the search for lower states, in the DFT code, 2 runs (164 atoms): 25 s each on one H100.", "search for a cluster's structures at the lone adatom's depth, on the learned potential PET-MAD-S v1.6.0, 2 runs (164 atoms): 603 to 605 s each on 16 vCPUs (AMD EPYC).", "search for a cluster's structures at the lone adatom's depth, on the learned potential PET-OMat-S v1.0.0, 2 runs (164 atoms): 525 to 571 s each on 16 vCPUs (AMD EPYC).", "PBEsol points that relax a cluster, with the search for lower states (first steps chosen on PET-MAD-S v1.6.0, corrected to them), in the DFT code (164 atoms): 41 s on one H100.", "rev-vdW-DF2 points that relax a cluster, with the search for lower states (first steps chosen on PET-MAD-S v1.6.0, corrected to them), in the DFT code (164 atoms): 42 s on one H100.", "HSE06+D3(BJ) single point of a cluster on its slab, with the search for lower states, in the DFT code, 2 runs (164 atoms): 54 to 58 s each on one H100.", "r²SCAN+rVV10 single points of a cluster lifted off its slab, with the search for lower states, in the DFT code, 2 runs (4 atoms): 10 to 11 s each on one H100.", "PBEsol points that relax a cluster, with the search for lower states, in the DFT code (164 atoms): 20 s on one H100.", "rev-vdW-DF2 points that relax a cluster, with the search for lower states, in the DFT code (164 atoms): 31 s on one H100."]}